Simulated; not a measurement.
{"formula": "GdPaRh2", "space_group": "P2_1/m", "property": "orbital make-up of the electronic states", "method": {"name": "r²SCAN, with Löwdin's projections of the states", "program": "our DFT code", "known_error": "In our tests on 61 crystals, our DFT code and VASP agreed within 0.05 eV on a centre and 1 point on a share nine times in ten, but another choice of orbitals often changes a share by 10 to 60% of itself, and typically moves a centre by 0.1 eV, or by 0.3 for an early metal's d and 0.7 for a metal's p."}, "notes": ["Our DFT code projects the states on free atoms' orbitals, made orthogonal by Löwdin's method, and our own script averages over energy, so counts and shares are approximate.", "A shell's centre is the mean energy of the middle 80% of its filled states, over all its element's atoms, and its marks are the means around their 10% and 90% points. Its count includes its share of the bonds, so a formally empty shell has one too.", "r²SCAN puts Gd's filled 4f states about 3 eV too high, and its empty ones too low.", "Energies are from the Fermi level, and states are counted down to −12 eV, or −17 for Gd 5d and Pa 6d. A shell may have gaps between its marks, so its centre is a mean and needn't be a level. Weight in a distant band can pull a mark far out, and the centre too.", "In reality the 5f states of Pa are much changed by spin–orbit coupling and by correlation, which are left out, so their figures are only a rough guide.", "Densities of states are of both spins, and are converged to about 5%, except beside narrow peaks and in dips. Those at the Fermi level are averaged over about 0.1 eV, so beside a steep edge they take in its tail.", "The rest of the states lies in shells that aren't named, such as most elements' outer s, or in no orbital, as between the atoms. Most metals' empty p shells aren't projected on, so their neighbours' counts and shares take in part of that weight.", "The d shells of Gd and Pa are wide enough to take in part of the neighbours' states, so their weight in the filled states and at the Fermi level can be too high.", "These states are calculated without spin–orbit coupling, which would split Gd 4f.", "The remaining notes are on the crystal's structure and ground state.", "Few compounds of Pa have been made, so a missing competing phase is likelier than usual.", "DFT can miss strong correlation in the 5f bands of protactinium, so the real states at the Fermi level may be quite different.", "r²SCAN can choose the wrong magnetic order in a metal."], "caution": "The crystal's structure or ground state is in some doubt; see the notes after the results.", "structure": {"cell": {"a": 6.002, "b": 3.973, "c": 7.653, "beta": 108.85}, "sites": [["Gd", "2e", 0.2269, 0.25, 0.4355], ["Pa", "2e", 0.2197, 0.25, 0.9285], ["Rh", "2e", 0.6811, 0.25, 0.2642], ["Rh", "2e", 0.7059, 0.25, 0.8259]], "relaxed_in": "r²SCAN", "starting_structure": "a guess, made by putting other elements into another crystal's structure, and relaxing or resizing it with learned potentials"}, "values": {"filled_shells": {"Gd 5d": {"electrons_per_atom": 2.0, "centre_eV": -2.09, "lower_mark_eV": -4.1, "upper_mark_eV": -0.3}, "Gd 4f": {"electrons_per_atom": 7.0, "centre_eV": -5.24, "lower_mark_eV": -5.3, "upper_mark_eV": -5.2}, "Pa 6d": {"electrons_per_atom": 3.0, "centre_eV": -3.02, "lower_mark_eV": -4.6, "upper_mark_eV": -0.6}, "Pa 5f": {"electrons_per_atom": 1.6, "centre_eV": -2.13, "lower_mark_eV": -3.9, "upper_mark_eV": -0.2}, "Rh 4d": {"electrons_per_atom": 8.2, "centre_eV": -3.11, "lower_mark_eV": -4.3, "upper_mark_eV": -1.9}}, "states_at_the_fermi_level_per_eV_per_atom": 0.63, "mean_states_per_eV_per_atom_in_ranges_from_the_fermi_level": {"−1.5 to 0 eV": 0.55, "−0.3 to 0 eV": 0.66, "0 to 0.3 eV": 0.64, "0 to 1.5 eV": 2.1}, "shares_at_the_fermi_level_percent": {"Pa 5f": 30, "Gd 5d": 22, "Pa 6d": 20, "Rh 4d": 10, "Gd 4f": 1, "the rest": 17}, "states_at_the_fermi_level_per_eV_per_atom_of_its_element": {"Gd 5d": 0.56, "Gd 4f": 0.028, "Pa 6d": 0.51, "Pa 5f": 0.75, "Rh 4d": 0.12}}, "ground_state": {"method": "r²SCAN", "program": "our DFT code", "energy_above_hull_meV_per_atom": 0, "magnetic_order": "antiferromagnetic", "kind_of_order_is_decided_in_this_method": false}, "notes_on_the_results": {"notes": ["Within 1.5 eV of the Fermi level the density of states, per eV and atom and averaged over about 0.1 eV, is highest (3.68) at +1.15 eV. Within 1.5 eV of the Fermi level it is lowest (0.32) at −0.90 eV.", "The remaining notes are on the crystal's structure and ground state.", "The magnetic order is undecided, since the lowest states are too close to rank with confidence."]}, "run_times": {"this_property": ["Our DFT code, r²SCAN single point with density of states (8 atoms, 270 k-points, 1,836-point k-mesh for the density of states, spin-polarised): 1.9 min on 16 vCPUs (AMD EPYC)."]}}